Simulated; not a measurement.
{"formula": "Ca2PCl", "space_group": "C2/c", "property": "effective masses", "method": {"name": "r²SCAN+rVV10 without spin–orbit coupling or phonons, as the bare bands' conductivity masses, averaged over each edge's carriers at 300 K", "program": "The DFT code and BoltzTraP2 26.3.1", "known_error": "In our tests against HSE06 with spin–orbit coupling, r²SCAN's mean masses were 8% off for the electrons of 12 semiconductors and 13% off for the holes of nine, which were mostly too light."}, "notes": ["A carrier's mass is the harmonic mean over directions.", "The distance to the next band is the least at one k-point, among the states within 0.1 eV of the edge.", "Coordinates of k are in the reciprocal axes of the conventional cell.", "The remaining notes are on the crystal's structure and ground state.", "The gap in r²SCAN+rVV10 is typically 20 to 30% too narrow, by our tests."], "values": {"electron_mass_mₑ": 0.47, "electron_masses_by_direction_mₑ": {"at 11° from the normal to the ab plane": 0.44, "along b": 0.48, "at 11° from a": 0.51}, "electron_density_of_states_mass_mₑ": 1.2, "effective_density_of_conduction_states_at_300_K_per_cm3": 3.1e+19, "conduction_bottom_at": "zone-boundary point k = (0, 1, 0.5)", "distance_to_the_next_conduction_band_eV": 0.0, "hole_mass_mₑ": 1.1, "hole_masses_by_direction_mₑ": {"at 4° from c": 0.56, "along b": 1.6, "at 4° from the normal to the bc plane": 2.3}, "hole_density_of_states_mass_mₑ": 1.1, "effective_density_of_valence_states_at_300_K_per_cm3": 3e+19, "valence_top_at": "Γ", "distance_to_the_next_valence_band_eV": 0.12}, "structure": {"cell": {"a": 8.192, "b": 16.291, "c": 7.194, "beta": 124.5}, "sites": [["Ca", "8f", 0.2132, 0.0631, 0.2221], ["Ca", "8f", 0.2351, 0.1882, 0.7216], ["P", "4e", 0, 0.193, 0.25], ["P", "4e", 0, 0.9323, 0.25], ["Cl", "4e", 0, 0.444, 0.25], ["Cl", "4e", 0, 0.6807, 0.25]], "relaxed_in": "r²SCAN+rVV10", "starting_structure": "a guess, made by putting other elements into another crystal's structure, and relaxing or resizing it with learned potentials"}, "ground_state": {"method": "r²SCAN+rVV10", "program": "dft", "energy_above_hull_meV_per_atom": 0, "magnetic_order": "none"}, "notes_on_the_results": {"notes": ["The conduction band comes within 0.02 eV of its bottom at Γ too.", "Two bands meet at the conduction bottom, to within 5 meV."]}, "run_times": {"this_property": ["r²SCAN+rVV10 single point with band energies, 6 runs (16 atoms, 36 k-points): from 13 s (bands at 44 k-points) to 54 s (bands at 320 k-points) on 16 vCPUs, summing to 3.2 min.", "BoltzTraP2, band interpolation and Boltzmann transport (16 atoms, 6 bands, 811 irreducible k-points): 20 s on 4 vCPUs (AMD EPYC).", "Together these used 53 vCPU-minutes."]}}